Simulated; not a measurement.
{"property": "local vibrational modes of a defect", "host": "zinc-blende GaAs", "formula": "GaAs", "defect": "Cu on a site of Ga paired with Si on a site of As", "symbol": "Cu_Ga–Si_As", "charge": "-1", "method": "Plane-wave PAW DFT in VASP 6.6.1, in the meta-GGA r²SCAN, was to relax the defect in a supercell, of 64 sites with a 2×2×2 k-mesh, and find its modes by finite displacements. The form and spin that it starts from were the lowest at this charge in HSE06, in a search of many sites, shapes and spins in our DFT code, on an earlier build, in which this charge is stable for some Fermi levels. That leaves out states whose carrier spreads into the host's bands. Such a search misses a lower form in about 4% of cases.", "no_result_in_r²SCAN_in_that_cell": "Its highest filled level and its lowest empty one nearly coincide. So it has no wavenumbers here, which doesn't show that the real defect lacks local modes.", "run_times": ["r²SCAN relaxation, force constants and local modes, in VASP, with no result: 1,312 s on 32 vCPUs (Intel Xeon)."]}